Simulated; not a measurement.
{"formula": "YNi3Zn2", "space_group": "Cmmm", "property": "plasma frequency and Fermi velocity", "method": {"name": "r²SCAN", "program": "The DFT code and BoltzTraP2 26.3.1", "known_error": "In our tests on 28 metals, its plasma frequencies missed the measured ones by 13% in the median and were mostly too high, most of all in the magnets Fe and FeSn, at 1.7 and 2.6 times the measured."}, "notes": ["BoltzTraP2 interpolated the bands from 981 irreducible k-points. The sums over the Fermi surface are at 300 K, without spin–orbit coupling. The plasma frequency is Drude's, unscreened. All electrons are taken to have one mean free path λ, which isn't calculated. Correlations that make electrons heavier are left out."], "values": {"plasma_frequency_eV": 4.32, "rms_fermi_velocity_1e5_m_per_s": 3.71, "resistivity_times_mean_free_path_1e-16_ohm_m2": 11.0, "lowest_plasma_frequency_eV": 3.76, "highest_plasma_frequency_eV": 5.25, "resistivity_times_mean_free_path_along_best_axis_1e-16_ohm_m2": 7.76, "resistivity_times_mean_free_path_along_worst_axis_1e-16_ohm_m2": 14.8}, "structure": {"cell": {"a": 5.046, "b": 8.482, "c": 4.019}, "sites": [["Y", "2a", 0, 0, 0], ["Ni", "2c", 0.5, 0, 0.5], ["Ni", "4i", 0, 0.3386, 0], ["Zn", "4f", 0.25, 0.25, 0.5]], "relaxed_in": "r²SCAN", "starting_structure": "a guess, made by putting other elements into another crystal's structure, and relaxing or resizing it with learned potentials"}, "ground_state": {"method": "r²SCAN", "program": "dft", "energy_above_hull_meV_per_atom": 0, "magnetic_order": "none"}, "notes_on_the_results": {"notes": ["The plasma frequency is 5.25 eV along c, 3.78 along b and 3.76 along a, with a root mean square of 4.32. On their own k-mesh, these sums have 0.74 states per eV and atom at the Fermi level.", "The resistivity times λ is 7.76 × 10⁻¹⁶ Ω m² along c, 13.1 along b and 14.8 along a, with a harmonic mean of 11.0."]}, "run_times": {"this_property": ["r²SCAN single point with band energies, 3 runs (6 atoms, 480 k-points): from 16 s (bands at 150 k-points) to 23 s (bands at 320 k-points) on 4 vCPUs (AMD EPYC), summing to 58 s.", "r²SCAN single point with band energies, 2 runs (6 atoms, 480 k-points): 9 s (bands at 381 k-points) and 14 s (bands at 981 k-points) on 16 vCPUs (AMD EPYC).", "BoltzTraP2, band interpolation and Boltzmann transport, 3 runs (6 atoms, 5 bands): from 5 s (150 irreducible k-points) to 9 s (981 irreducible k-points) on 4 vCPUs (AMD EPYC), summing to 21 s.", "Together these used 11 vCPU-minutes."]}}